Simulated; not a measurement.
{"series": "Single impacts of O at 25 eV on bare monoclinic HfO₂(-111), along the normal", "what_changes": "the aim", "about": "These values are gathered from the members' own records, and the series may have further members that aren't given here. A pair of members is compared in the methods that have both. The methods disagree on it if two put it in opposite orders, each by more than any stated margin, and it's otherwise too close to tell if one is within that margin. Signs are counted likewise. A percentage is null where the mean size is within the margin. Agreement between methods doesn't show that they're right.", "quantities": [{"quantity": "the share of its energy that the projectile takes away, in %", "methods_and_checks": ["Each value is from one trajectory of a neutral atom into a slab at rest, by Born–Oppenheimer dynamics in VASP in the functional that is named. It hasn't been checked against measurements. The periodic cells are small, which can change what leaves and the damage. Such cells were tested against much larger ones with Ar, on a learned potential. Where either cell lost an atom off its top, both lost as many in about 70%. The counts of broken bonds differed by 28% of their mean. Bonds are judged by distance."], "members": [{"member": "a point 0.1 Å from the highest Hf atom", "note": "In r²SCAN: The O is reflected, and keeps 15.91 eV (63.7% of its energy). Nothing else leaves within 139 fs. No bond is left broken or new. Its own record lists a doubt.", "r²SCAN": 63.7}, {"member": "point 1 of an evenly scattered sequence", "note": "In r²SCAN: The O stays, and once relaxed lies 1.4 Å beneath the host's top, bonded to 3 Hf (2.05 to 2.14 Å). Nothing leaves within 258 fs. Once relaxed, atoms of the slab that have moved by over 1 Å: 1 O (it began 1.2 Å beneath the host's top). The furthest move is 2.73 Å. Bonds between its remaining atoms that are broken: 2 Hf–O. New ones: 1 Hf–O (2.20 Å).", "r²SCAN": 0.0}]}, {"quantity": "the projectile's greatest depth beneath the host's highest atom, in Å", "methods_and_checks": ["Each value is from one trajectory of a neutral atom into a slab at rest, by Born–Oppenheimer dynamics in VASP in the functional that is named. It hasn't been checked against measurements."], "members": [{"member": "a point 0.1 Å from the highest Hf atom", "note": "Its own record lists a doubt.", "r²SCAN": -0.29}, {"member": "point 1 of an evenly scattered sequence", "r²SCAN": 3.07}]}, {"quantity": "the greatest kinetic energy of any of the slab's atoms, in eV", "methods_and_checks": ["Each value is from one trajectory of a neutral atom into a slab at rest, by Born–Oppenheimer dynamics in VASP in the functional that is named. It hasn't been checked against measurements."], "members": [{"member": "a point 0.1 Å from the highest Hf atom", "note": "Its own record lists a doubt.", "r²SCAN": 7.2}, {"member": "point 1 of an evenly scattered sequence", "r²SCAN": 7.71}]}, {"quantity": "the potential energy at the step with the greatest force on the projectile, in eV", "methods_and_checks": ["Single points in VASP on structures from one r²SCAN trajectory for each member, counted from the slab at rest and the projectile far away. All the methods share those structures, and what an impact leaves is partly chance, so their agreement doesn't make a jump between members a trend. No such energy has been checked against a measurement."], "members": [{"member": "a point 0.1 Å from the highest Hf atom", "note": "Its own record lists a doubt.", "r²SCAN": 22.47, "r²SCAN+rVV10": 22.38, "PBEsol": 21.32, "RPBE": 22.91}, {"member": "point 1 of an evenly scattered sequence", "r²SCAN": 7.55, "r²SCAN+rVV10": 7.43, "PBEsol": 6.51, "RPBE": 8.2}], "agreement": {"margin": 0.2, "all methods": {"on_each_member's_sign": {"agree": 2, "disagree": 0}, "on_each_pair's_order": {"agree": 1, "disagree": 0}}, "r²SCAN+rVV10 against r²SCAN": {"on_each_member's_sign": {"agree": 2, "disagree": 0}, "on_each_pair's_order": {"agree": 1, "disagree": 0}, "mean_difference": -0.105, "mean_absolute_difference_as_percent_of_the_mean_size": 0.7, "mean_absolute_difference_in_changes_between_members_as_percent_of_their_mean_size": 0.2}, "PBEsol against r²SCAN": {"on_each_member's_sign": {"agree": 2, "disagree": 0}, "on_each_pair's_order": {"agree": 1, "disagree": 0}, "mean_difference": -1.09, "mean_absolute_difference_as_percent_of_the_mean_size": 7.3, "mean_absolute_difference_in_changes_between_members_as_percent_of_their_mean_size": 0.7}, "RPBE against r²SCAN": {"on_each_member's_sign": {"agree": 2, "disagree": 0}, "on_each_pair's_order": {"agree": 1, "disagree": 0}, "mean_difference": 0.545, "mean_absolute_difference_as_percent_of_the_mean_size": 3.6, "mean_absolute_difference_in_changes_between_members_as_percent_of_their_mean_size": 1.4}}}]}